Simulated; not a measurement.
{"material": "R-3m MgB₉N(10-11) on I4/mmm BaO₂(110)", "family": "junctions of semiconductors and insulators", "design": {"substrate": "BaO2", "film": "MgB9N", "fit": 1}, "method": "One abrupt interface between two stoichiometric slabs in vacuum, at 0 K, with the film strained to the substrate. Indices are on the axes of each space group's standard setting. Each crystal was relaxed beforehand in r²SCAN+rVV10 in VASP. The learned potential PET-MAD ranked its faces and endings, and with D3 chose the arrangement, and but for magnetic metals and some other magnets set the film's thinning and inner displacements and each slab's far face, which DFT holds as they are. r²SCAN+rVV10 in our DFT code (PAW, 480 eV, dipole correction) relaxed up to 6 Å on each side of the interface, and the same atoms of each slab alone, for up to three pairs of endings. The values are those of the pair with the highest work of separation less the cost of its two cuts, which is the potential's less what the bare slabs gain in DFT. Band edges are those of the unstrained bulk crystals in HSE06, plus any spin–orbit shift from r²SCAN in VASP, lined up by the atoms' potentials in each slab's middle, and followed to the interface along any field there.", "check_against_measurements": {"summary": "The valence offsets were compared with published measurements on 103 pairs, whatever face was measured, and the conduction offsets on 40, many of them derived from measured gaps. They were 0.91 and 0.93 eV off (root mean square). Half of the valence offsets were within 0.38 eV, but 19 missed by over 1 eV, and the worst by 3.9 eV. Sorted afterwards, those with a face that is said to be made neutral by a partly filled plane, or with a warning of a field, did no better than predicting no change, and those with a gap of over 6 eV were about 1.2 eV off. The work and the dipole are unchecked. About a fifth of the library was added after this comparison: most of its magnets, ordered alloys and semimetals, every crystal of over 24 atoms, and those with Pr, Nd or a noble gas.", "properties": {"valence offset": {"bar": "missed, with a mean error in a change of 0.92 eV, against a bar of 0.35 and 1.76 for predicting no change", "least_change_taken_as_resolved": "0.95 eV"}, "conduction offset": {"bar": "missed, with a mean error in a change of 0.70 eV, against a bar of 0.35 and 1.42 for predicting no change", "least_change_taken_as_resolved": "0.95 eV"}}}, "known_limit": "Our DFT code often warns that a k-mesh, which is shifted off Γ, lacks the crystal's symmetry. For 107 bulk crystals with that warning, the HSE06 gaps were within 0.1 eV of VASP's. Its effect on the slabs is untested.", "warnings": ["Nothing tests how far the two crystals would react in time, or whether this interface could be grown. Other faces, endings or oxygen contents can give very different values."], "caution": "Some of these results are doubtful; see the notes after them.", "substrate": {"formula": "BaO2", "space_group": "I4/mmm", "lattice_lengths_A": [3.79, 3.79, 6.813], "face": "(110)", "cells_in_the_ending": 1, "outer_planes_before_relaxing": "BaO₂, BaO₂ at 2.7 Å", "on_the_relaxed_bare_face": "each element's outermost atom lies at a depth of 0.0 Å for O and 0.0 Å for Ba", "hse06_gap_eV": 3.86, "r2scan_rvv10_gap_without_spin_orbit_coupling_eV": 2.68, "spin_orbit_coupling_included": true, "bare_ionisation_energy_eV": 4.48, "bare_electron_affinity_eV": 0.63}, "film": {"formula": "MgB9N", "space_group": "R-3m", "lattice_lengths_A": [5.476, 5.476, 19.963], "face": "(10-11)", "cells_in_the_ending": 1, "outer_planes_before_relaxing": "B₄, N at 0.3 Å, MgB₅ at 0.9 Å, MgB₅ at 2.5 Å", "on_the_relaxed_bare_face": "each element's outermost atom lies at a depth of 0.0 Å for B, 0.1 Å for N and 0.1 Å for Mg", "note": "The lattice lengths are the unstrained crystal's, and the bare levels the strained film's.", "hse06_gap_eV": 2.35, "r2scan_rvv10_gap_without_spin_orbit_coupling_eV": 1.86, "spin_orbit_coupling_included": false, "bare_ionisation_energy_eV": 5.47, "bare_electron_affinity_eV": 3.12}, "fit": "2 cells of MgB₉N(10-11) on 4 of BaO₂(110), with [1-210] along [1-10], in 73.0 Å² and 260 atoms; the film is strained by −0.4% and −2.1% in the plane and +0.7% along its normal", "values": {"valence_offset_eV": 1.81, "conduction_offset_eV": 0.31, "work_of_separation_J_per_m2": 1.54, "shortest_distance_across_A": 1.46, "interface_dipole_eV": 2.8, "alignment": "staggered (type II), with the lower conduction edge in BaO₂ and the higher valence edge in MgB₉N"}, "standard_errors": {}, "definitions": {"valence_offset_eV": "The film's valence edge less the substrate's.", "conduction_offset_eV": "The film's conduction edge less the substrate's.", "work_of_separation_J_per_m2": "The energy to part the interface into two relaxed slabs, with the film still strained.", "shortest_distance_across_A": "The shortest distance between an atom of the substrate and one of the film.", "interface_dipole_eV": "How far joining raises the film's levels against the substrate's, from where a common vacuum level puts them."}, "search": ["the learned potential PET-MAD, with D3's dispersion, relaxed 32 placings of 2 pairs of endings, and has a work of separation of 1.78 J/m² for this one", "BaO₂ ends, before relaxing and in one cell of its face, in BaO₂, BaO₂ at 2.7 Å", "MgB₉N ends, before relaxing and in one cell of its face, in B₄, N at 0.3 Å, MgB₅ at 0.9 Å, MgB₅ at 2.5 Å"], "other_endings": ["in the same DFT with MgB₉N ending in MgB₅, B₃N at 0.9 Å, B at 1.0 Å, B₄ at 2.3 Å, which ranks 0.67 J/m² behind: valence offset +1.29 eV, conduction offset −0.22 eV, dipole +2.59 eV and work of separation 1.05 J/m², with a bare ionisation energy of 5.78 eV for MgB₉N and Mg–O nearest across (its joined cell's furthest atom, of O, moved 0.92 Å; less sure, for a field in a slab, next to no gap in the joined cell and states deep in a bare slab's gap)"], "bonding": "shortest distance across 1.46 Å (B–O, the film's atom first); contacts within 1.17 times their covalent radii and 0.7 Å of both atoms' shortest: B–O 2.7 per nm² at 1.46–1.48 Å, Mg–O 1.4 per nm² at 2.07 Å, N–Ba 2.7 per nm² at 2.70–2.74 Å, B–Ba 8.2 per nm² at 3.04–3.39 Å", "structure": {"cell_A": [[3.315, 4.213, 0.0], [-10.709, 8.425, 0.0], [0.0, 0.0, 50.4]], "symbols": "Ba O O Ba O O Ba O O Ba O O Ba O O Ba O O Ba O O Ba O O Ba O O Ba O O Ba O O Ba O O Ba O O Ba O O Ba O O Ba O O Ba O O Ba O O Ba O O Ba O O Ba O O Ba O O Ba O O Ba O O Ba O O Ba O O Ba O O Ba O O B B B B N Mg B B B B B B B B B B Mg N B B B B B B B B N Mg B B B B B B B B B B Mg N B B B B B B B B N Mg B B B B B B B B B B Mg N B B B B B B B B N Mg B B B B B B B B B B Mg N B B B B B B B B N Mg B B B B B B B B B B Mg N B B B B B B B B N Mg B B B B B B B B B B Mg N B B B B B B B B N Mg B B B B B B B B B B Mg N B B B B B B B B N Mg B B B B B B B B B B Mg N B B B B", "substrate_atoms": 84, "positions_from_the_learned_potential_A": [[-6.37, 8.42, 7.27], [-3.11, 5.86, 7.28], [-4.28, 6.77, 7.28], [-3.7, 6.32, 9.92], [-5.79, 7.97, 9.88], [-1.6, 4.67, 9.89], [-5.35, 4.21, 12.6], [-3.11, 5.86, 12.6], [-4.28, 6.78, 12.6], [-3.7, 6.32, 15.28], [-5.79, 7.96, 15.28], [-1.61, 4.67, 15.28], [-5.35, 4.21, 17.96], [-3.11, 5.86, 17.96], [-4.28, 6.78, 17.96], [-3.66, 6.33, 20.53], [-5.82, 7.99, 20.65], [-1.54, 4.65, 20.72], [-5.36, 4.39, 23.18], [-3.12, 5.88, 23.0], [-4.19, 6.84, 23.07], [-7.39, 12.63, 7.27], [-7.45, 5.86, 7.28], [-5.3, 10.99, 7.28], [-4.72, 10.53, 9.92], [-10.12, 7.97, 9.88], [-2.62, 8.88, 9.89], [-6.37, 8.43, 12.6], [-4.13, 10.07, 12.6], [-8.62, 6.78, 12.6], [-4.72, 10.53, 15.28], [-6.81, 12.18, 15.28], [-2.63, 8.89, 15.28], [-6.37, 8.43, 17.96], [-4.13, 10.07, 17.96], [-5.3, 10.99, 17.96], [-4.75, 10.55, 20.53], [-6.82, 12.18, 20.86], [-5.93, 4.7, 20.57], [-6.16, 8.23, 23.35], [-4.08, 10.0, 24.03], [-5.01, 10.72, 23.15], [-1.02, 4.21, 7.27], [-8.47, 10.07, 7.28], [1.08, 2.56, 7.28], [-9.05, 10.53, 9.92], [-0.44, 3.75, 9.88], [-6.96, 8.88, 9.89], [0.0, 0.0, 12.6], [-8.47, 10.07, 12.6], [1.07, 2.57, 12.6], [-9.05, 10.53, 15.28], [-0.43, 3.75, 15.28], [-6.96, 8.89, 15.28], [0.0, 0.0, 17.96], [-8.47, 10.07, 17.96], [1.07, 2.57, 17.96], [1.64, 2.1, 20.72], [-0.38, 3.73, 20.87], [-7.0, 8.91, 20.73], [-6.98, 12.23, 23.9], [-8.07, 9.62, 24.55], [-9.02, 10.41, 23.69], [-2.04, 8.42, 7.27], [-2.09, 1.65, 7.28], [0.06, 6.77, 7.28], [0.64, 6.32, 9.92], [-4.77, 3.75, 9.88], [2.73, 4.67, 9.89], [-1.02, 4.21, 12.6], [1.22, 5.86, 12.6], [-3.26, 2.57, 12.6], [0.64, 6.32, 15.28], [-1.45, 7.96, 15.28], [2.73, 4.67, 15.28], [-1.02, 4.21, 17.96], [1.22, 5.86, 17.96], [0.05, 6.78, 17.96], [-2.65, 2.11, 20.64], [-4.76, 3.78, 20.61], [2.72, 4.67, 20.86], [-1.22, 4.51, 23.72], [-3.16, 2.74, 23.79], [-1.04, 6.93, 24.68], [1.62, 5.35, 43.13], [-8.35, 10.79, 43.05], [-9.33, 9.54, 43.05], [-0.75, 7.23, 43.01], [-0.84, 3.87, 42.92], [-2.39, 5.1, 42.68], [2.06, 3.87, 42.45], [-0.15, 1.06, 42.44], [0.33, 4.49, 42.39], [-1.16, 2.59, 42.39], [0.45, 6.28, 42.35], [2.87, 4.36, 40.93], [-0.39, 1.93, 40.86], [1.16, 3.9, 40.86], [-2.07, 2.55, 40.81], [0.16, 5.39, 40.81], [-8.35, 9.79, 40.64], [0.75, 2.63, 40.19], [-6.68, 11.88, 40.12], [-2.34, 3.96, 39.95], [-1.28, 5.33, 39.96], [1.71, 5.28, 39.93], [0.77, 2.62, 38.7], [-2.21, 6.03, 38.65], [-3.25, 4.66, 38.66], [-1.54, 4.46, 38.49], [1.71, 5.28, 38.41], [0.13, 6.52, 37.91], [-9.48, 9.55, 37.79], [-8.39, 10.92, 37.79], [-0.44, 1.75, 37.74], [1.33, 3.99, 37.74], [-0.39, 3.54, 37.68], [-8.66, 10.02, 36.3], [2.11, 3.38, 36.24], [0.33, 1.14, 36.24], [0.44, 4.0, 36.19], [-0.65, 2.64, 36.19], [-2.15, 4.93, 36.07], [-7.44, 12.49, 35.57], [-0.49, 6.99, 35.48], [0.17, 5.41, 35.33], [-2.09, 2.57, 35.32], [0.9, 2.51, 35.28], [-7.42, 12.47, 34.05], [-3.01, 3.25, 34.0], [-0.74, 6.09, 34.01], [0.98, 5.89, 33.85], [0.91, 2.5, 33.77], [-0.67, 3.73, 33.26], [-3.27, 4.66, 33.15], [-2.18, 6.03, 33.15], [2.07, 3.18, 33.09], [0.53, 1.21, 33.09], [2.13, 4.97, 33.03], [-2.44, 5.13, 31.66], [-9.4, 9.02, 31.59], [-7.86, 11.0, 31.59], [-0.36, 1.22, 31.54], [1.86, 4.07, 31.54], [0.36, 6.36, 31.43], [-8.24, 9.7, 30.92], [-1.29, 4.21, 30.84], [-0.63, 2.63, 30.68], [0.42, 4.0, 30.68], [-7.3, 12.37, 30.63], [-8.22, 9.7, 29.4], [-0.49, 4.7, 29.4], [-1.55, 3.34, 29.39], [0.17, 3.1, 29.24], [-7.28, 12.36, 29.14], [1.84, 5.19, 28.74], [-0.76, 6.12, 28.57], [-2.99, 3.28, 28.55], [-9.44, 8.84, 28.46], [-7.68, 11.08, 28.47], [1.32, 2.19, 28.42], [0.04, 6.59, 27.08], [-3.14, 4.13, 26.94], [-1.65, 6.04, 27.01], [2.11, 2.69, 26.91], [1.01, 1.31, 26.9], [-0.44, 3.56, 26.97], [-1.94, 4.75, 26.39], [1.22, 5.65, 26.42], [1.8, 4.2, 26.32], [-0.53, 1.25, 26.33], [-1.04, 7.41, 26.05], [-5.39, 7.46, 43.13], [-4.66, 4.47, 43.05], [-2.32, 7.44, 43.05], [-7.77, 9.33, 43.01], [-4.53, 10.19, 42.92], [-6.09, 11.42, 42.68], [-4.95, 5.98, 42.45], [-3.85, 7.38, 42.44], [-6.68, 6.6, 42.39], [-4.85, 8.91, 42.39], [-6.56, 8.38, 42.35], [-4.14, 6.47, 40.93], [-4.09, 8.25, 40.86], [-5.85, 6.01, 40.86], [-5.77, 8.87, 40.81], [-6.85, 7.5, 40.81], [-1.34, 7.68, 40.64], [-2.94, 8.94, 40.19], [-2.99, 5.56, 40.12], [-6.03, 10.28, 39.95], [-8.29, 7.43, 39.96], [-5.3, 7.39, 39.93], [-2.93, 8.94, 38.7], [-9.22, 8.14, 38.65], [-6.95, 10.98, 38.66], [-5.23, 10.77, 38.49], [-5.3, 7.39, 38.41], [-6.89, 8.62, 37.91], [-2.47, 7.44, 37.79], [-4.69, 4.6, 37.79], [-4.14, 8.07, 37.74], [-5.68, 6.09, 37.74], [-4.08, 9.86, 37.68], [-1.65, 7.91, 36.3], [-4.9, 5.49, 36.24], [-3.36, 7.46, 36.24], [-6.57, 6.11, 36.19], [-4.35, 8.95, 36.19], [-5.85, 11.25, 36.07], [-3.74, 6.17, 35.57], [-7.5, 9.1, 35.48], [-6.84, 7.52, 35.33], [-5.79, 8.89, 35.32], [-2.8, 8.83, 35.28], [-3.73, 6.15, 34.05], [-6.7, 9.57, 34.0], [-7.75, 8.19, 34.01], [-6.03, 7.99, 33.85], [-2.79, 8.82, 33.77], [-4.37, 10.05, 33.26], [-6.97, 10.98, 33.15], [-9.19, 8.13, 33.15], [-4.94, 5.29, 33.09], [-3.16, 7.53, 33.09], [-4.88, 7.08, 33.03], [-6.14, 11.45, 31.66], [-2.39, 6.92, 31.59], [-4.16, 4.68, 31.59], [-4.06, 7.54, 31.54], [-5.15, 6.17, 31.54], [-6.65, 8.47, 31.43], [-1.23, 7.6, 30.92], [-4.99, 10.53, 30.84], [-4.32, 8.95, 30.68], [-6.59, 6.11, 30.68], [-3.6, 6.05, 30.63], [-1.24, 7.6, 29.41], [-7.51, 6.81, 29.36], [-5.24, 9.67, 29.36], [-3.54, 9.43, 29.18], [-3.59, 6.04, 29.13], [-5.19, 7.31, 28.7], [-7.77, 8.22, 28.49], [-6.68, 9.6, 28.49], [-2.44, 6.73, 28.46], [-3.99, 4.76, 28.44], [-2.39, 8.51, 28.35], [-7.01, 8.74, 26.94], [-6.89, 10.52, 26.95], [-8.71, 8.21, 26.94], [-4.85, 4.74, 26.83], [-2.62, 7.56, 26.84], [-4.24, 10.01, 26.06], [-5.83, 11.22, 26.26], [-5.75, 7.76, 26.35], [-5.17, 6.28, 26.3], [-4.18, 7.55, 26.29], [-8.2, 9.69, 26.01]], "relaxed_positions_A": [[-6.37, 8.42, 7.27], [-3.11, 5.86, 7.28], [-4.28, 6.77, 7.28], [-3.7, 6.32, 9.92], [-5.79, 7.97, 9.88], [-1.6, 4.67, 9.89], [-5.35, 4.21, 12.6], [-3.11, 5.86, 12.6], [-4.28, 6.78, 12.6], [-3.7, 6.32, 15.28], [-5.79, 7.96, 15.28], [-1.61, 4.67, 15.28], [-5.35, 4.21, 17.96], [-3.11, 5.86, 17.96], [-4.28, 6.78, 17.96], [-3.65, 6.34, 20.55], [-5.84, 7.99, 20.63], [-1.53, 4.64, 20.59], [-5.33, 4.39, 23.2], [-3.07, 5.87, 22.97], [-4.15, 6.84, 23.06], [-7.39, 12.63, 7.27], [-7.45, 5.86, 7.28], [-5.3, 10.99, 7.28], [-4.72, 10.53, 9.92], [-10.12, 7.97, 9.88], [-2.62, 8.88, 9.89], [-6.37, 8.43, 12.6], [-4.13, 10.07, 12.6], [-8.62, 6.78, 12.6], [-4.72, 10.53, 15.28], [-6.81, 12.18, 15.28], [-2.63, 8.89, 15.28], [-6.37, 8.43, 17.96], [-4.13, 10.07, 17.96], [-5.3, 10.99, 17.96], [-4.76, 10.56, 20.56], [-6.84, 12.19, 20.79], [-5.93, 4.71, 20.55], [-6.13, 8.23, 23.39], [-4.07, 10.01, 23.97], [-5.04, 10.76, 23.14], [-1.02, 4.21, 7.27], [-8.47, 10.07, 7.28], [1.08, 2.56, 7.28], [-9.05, 10.53, 9.92], [-0.44, 3.75, 9.88], [-6.96, 8.88, 9.89], [0.0, 0.0, 12.6], [-8.47, 10.07, 12.6], [1.07, 2.57, 12.6], [-9.05, 10.53, 15.28], [-0.43, 3.75, 15.28], [-6.96, 8.89, 15.28], [0.0, 0.0, 17.96], [-8.47, 10.07, 17.96], [1.07, 2.57, 17.96], [1.64, 2.1, 20.78], [-0.41, 3.74, 20.96], [-7.0, 8.91, 20.69], [-6.98, 12.2, 24.04], [-8.06, 9.6, 24.55], [-9.01, 10.38, 23.69], [-2.04, 8.42, 7.27], [-2.09, 1.65, 7.28], [0.06, 6.77, 7.28], [0.64, 6.32, 9.92], [-4.77, 3.75, 9.88], [2.73, 4.67, 9.89], [-1.02, 4.21, 12.6], [1.22, 5.86, 12.6], [-3.26, 2.57, 12.6], [0.64, 6.32, 15.28], [-1.45, 7.96, 15.28], [2.73, 4.67, 15.28], [-1.02, 4.21, 17.96], [1.22, 5.86, 17.96], [0.05, 6.78, 17.96], [-2.67, 2.12, 20.7], [-4.76, 3.79, 20.6], [2.7, 4.68, 20.76], [-1.18, 4.48, 23.81], [-3.18, 2.76, 23.74], [-1.04, 6.9, 24.68], [1.62, 5.34, 43.16], [-8.35, 10.78, 43.09], [-9.33, 9.53, 43.09], [-0.76, 7.21, 43.04], [-0.84, 3.86, 42.96], [-2.39, 5.08, 42.72], [2.06, 3.86, 42.49], [-0.15, 1.05, 42.48], [0.33, 4.48, 42.42], [-1.16, 2.58, 42.43], [0.45, 6.26, 42.38], [2.87, 4.35, 40.96], [-0.39, 1.91, 40.9], [1.16, 3.89, 40.9], [-2.07, 2.54, 40.84], [0.16, 5.38, 40.84], [-8.35, 9.78, 40.68], [0.75, 2.61, 40.23], [-6.68, 11.86, 40.16], [-2.34, 3.95, 39.99], [-1.28, 5.31, 40.0], [1.71, 5.27, 39.97], [0.77, 2.6, 38.73], [-2.21, 6.02, 38.69], [-3.25, 4.64, 38.69], [-1.54, 4.44, 38.53], [1.71, 5.27, 38.45], [0.12, 6.5, 37.94], [-9.48, 9.54, 37.83], [-8.39, 10.9, 37.83], [-0.44, 1.74, 37.78], [1.33, 3.97, 37.78], [-0.39, 3.52, 37.71], [-8.66, 10.0, 36.34], [2.11, 3.37, 36.28], [0.33, 1.13, 36.28], [0.44, 3.99, 36.22], [-0.65, 2.62, 36.22], [-2.15, 4.92, 36.11], [-7.44, 12.47, 35.6], [-0.49, 6.98, 35.52], [0.17, 5.4, 35.37], [-2.09, 2.56, 35.36], [0.9, 2.5, 35.32], [-7.42, 12.46, 34.09], [-3.01, 3.24, 34.04], [-0.74, 6.07, 34.05], [0.98, 5.87, 33.88], [0.91, 2.49, 33.8], [-0.67, 3.72, 33.3], [-3.27, 4.65, 33.18], [-2.18, 6.01, 33.18], [2.07, 3.17, 33.13], [0.53, 1.19, 33.13], [2.13, 4.96, 33.07], [-2.45, 5.12, 31.69], [-9.4, 9.01, 31.63], [-7.86, 10.98, 31.63], [-0.36, 1.21, 31.58], [1.86, 4.05, 31.58], [0.36, 6.35, 31.46], [-8.24, 9.69, 30.96], [-1.29, 4.2, 30.87], [-0.63, 2.62, 30.72], [0.42, 3.99, 30.71], [-7.3, 12.36, 30.67], [-8.22, 9.68, 29.43], [-0.5, 4.69, 29.42], [-1.55, 3.33, 29.41], [0.18, 3.07, 29.27], [-7.28, 12.35, 29.16], [1.82, 5.18, 28.78], [-0.77, 6.1, 28.58], [-2.99, 3.26, 28.56], [-9.45, 8.82, 28.49], [-7.68, 11.07, 28.49], [1.33, 2.17, 28.43], [0.05, 6.57, 27.1], [-3.12, 4.11, 26.97], [-1.63, 6.01, 27.02], [2.15, 2.67, 26.9], [1.02, 1.25, 26.9], [-0.44, 3.53, 27.0], [-1.95, 4.74, 26.38], [1.23, 5.64, 26.44], [1.77, 4.16, 26.38], [-0.52, 1.25, 26.39], [-1.02, 7.38, 26.06], [-5.39, 7.45, 43.16], [-4.66, 4.46, 43.09], [-2.32, 7.42, 43.09], [-7.77, 9.32, 43.04], [-4.53, 10.18, 42.96], [-6.09, 11.4, 42.72], [-4.95, 5.97, 42.49], [-3.85, 7.37, 42.48], [-6.68, 6.58, 42.42], [-4.85, 8.9, 42.43], [-6.56, 8.37, 42.38], [-4.14, 6.46, 40.96], [-4.09, 8.23, 40.9], [-5.86, 5.99, 40.9], [-5.77, 8.86, 40.84], [-6.85, 7.49, 40.84], [-1.34, 7.67, 40.68], [-2.94, 8.93, 40.23], [-2.99, 5.54, 40.16], [-6.03, 10.27, 39.99], [-8.29, 7.42, 40.0], [-5.3, 7.38, 39.97], [-2.93, 8.92, 38.73], [-9.22, 8.12, 38.69], [-6.95, 10.96, 38.69], [-5.23, 10.76, 38.53], [-5.3, 7.37, 38.45], [-6.89, 8.61, 37.94], [-2.47, 7.43, 37.83], [-4.69, 4.58, 37.83], [-4.14, 8.05, 37.78], [-5.68, 6.08, 37.78], [-4.08, 9.84, 37.71], [-1.65, 7.9, 36.34], [-4.9, 5.47, 36.28], [-3.36, 7.45, 36.28], [-6.57, 6.09, 36.22], [-4.35, 8.94, 36.22], [-5.85, 11.24, 36.11], [-3.74, 6.15, 35.6], [-7.5, 9.08, 35.52], [-6.84, 7.51, 35.37], [-5.79, 8.88, 35.36], [-2.8, 8.82, 35.32], [-3.73, 6.14, 34.09], [-6.7, 9.55, 34.04], [-7.75, 8.18, 34.05], [-6.03, 7.98, 33.88], [-2.79, 8.8, 33.8], [-4.37, 10.04, 33.3], [-6.97, 10.97, 33.18], [-9.19, 8.12, 33.18], [-4.94, 5.27, 33.13], [-3.16, 7.51, 33.13], [-4.88, 7.06, 33.07], [-6.14, 11.43, 31.69], [-2.39, 6.9, 31.63], [-4.16, 4.66, 31.63], [-4.06, 7.53, 31.58], [-5.15, 6.16, 31.58], [-6.65, 8.46, 31.46], [-1.23, 7.58, 30.96], [-4.99, 10.52, 30.87], [-4.32, 8.94, 30.72], [-6.59, 6.1, 30.71], [-3.6, 6.04, 30.67], [-1.22, 7.58, 29.44], [-7.51, 6.79, 29.38], [-5.24, 9.66, 29.37], [-3.52, 9.4, 29.23], [-3.59, 6.03, 29.15], [-5.2, 7.3, 28.74], [-7.78, 8.2, 28.5], [-6.68, 9.59, 28.5], [-2.44, 6.71, 28.48], [-3.98, 4.75, 28.47], [-2.37, 8.48, 28.38], [-6.99, 8.71, 26.96], [-6.87, 10.48, 26.96], [-8.69, 8.18, 26.96], [-4.81, 4.73, 26.83], [-2.61, 7.52, 26.84], [-4.2, 9.98, 26.03], [-5.79, 11.17, 26.28], [-5.73, 7.74, 26.38], [-5.19, 6.25, 26.34], [-4.16, 7.57, 26.33], [-8.18, 9.66, 26.02]], "largest_force_eV_per_A": 0.072}, "notes_on_the_results": {"warnings": ["Alone, the slab of MgB₉N has states deep in its gap, as a face that isn't fully reconstructed does. Its bare levels, the dipole and the work may therefore be far from a real surface's, and so may the line-up where the crystals hardly bond.", "The joined cell has next to no gap in r²SCAN, so the offsets depend on how the states there are filled.", "The joined cell has rearranged, moving an atom of O in BaO₂ by 1.7 Å, and another search could end elsewhere."]}, "run_times": ["structure search with the learned potential PET-MAD and D3 (260 atoms): 782 s on 16 vCPUs (AMD EPYC).", "r²SCAN+rVV10 potentials and edges of a bulk crystal in our DFT code, 2 runs (3 to 22 atoms): 4 s each on 16 vCPUs (AMD EPYC, Intel Xeon).", "HSE06 band edges of a bulk crystal in our DFT code, 2 runs (3 to 22 atoms): 8 to 10 s each on 16 vCPUs (AMD EPYC, Intel Xeon).", "r²SCAN+rVV10 relaxation of a slab in our DFT code, 5 runs (84 to 260 atoms): 149 to 1,863 s each on 16 vCPUs (AMD EPYC, Intel Xeon).", "r²SCAN+rVV10 single point of a slab in our DFT code, 5 runs (84 to 260 atoms): 46 to 301 s each on 16 vCPUs (AMD EPYC, Intel Xeon)."]}